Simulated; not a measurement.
{"material": "Fm-3m LaN(100) on F-43m TiNiSn(100)", "family": "junctions of semiconductors and insulators", "design": {"substrate": "TiNiSn", "film": "LaN", "fit": 1}, "method": "One abrupt interface between two stoichiometric slabs in vacuum, at 0 K, with the film strained to the substrate. Indices are on the axes of each space group's standard setting. Each crystal was relaxed beforehand in r²SCAN+rVV10 in VASP. The learned potential PET-MAD ranked its faces and endings, and with D3 chose the arrangement, and but for magnetic metals and some other magnets set the film's thinning and inner displacements and each slab's far face, which DFT holds as they are. r²SCAN+rVV10 in our DFT code (PAW, 480 eV, dipole correction) relaxed up to 6 Å on each side of the interface, and the same atoms of each slab alone, for up to three pairs of endings. The values are those of the pair with the highest work of separation less the cost of its two cuts, which is the potential's less what the bare slabs gain in DFT. Band edges are those of the unstrained bulk crystals in HSE06, plus any spin–orbit shift from r²SCAN in VASP, lined up by the atoms' potentials in each slab's middle, and followed to the interface along any field there.", "check_against_measurements": {"summary": "The valence offsets were compared with published measurements on 103 pairs, whatever face was measured, and the conduction offsets on 40, many of them derived from measured gaps. They were 0.91 and 0.93 eV off (root mean square). Half of the valence offsets were within 0.38 eV, but 19 missed by over 1 eV, and the worst by 3.9 eV. Sorted afterwards, those with a face that is said to be made neutral by a partly filled plane, or with a warning of a field, did no better than predicting no change, and those with a gap of over 6 eV were about 1.2 eV off. The work and the dipole are unchecked. About a fifth of the library was added after this comparison: most of its magnets, ordered alloys and semimetals, every crystal of over 24 atoms, and those with Pr, Nd or a noble gas.", "properties": {"valence offset": {"bar": "missed, with a mean error in a change of 0.92 eV, against a bar of 0.35 and 1.76 for predicting no change", "least_change_taken_as_resolved": "0.95 eV"}, "conduction offset": {"bar": "missed, with a mean error in a change of 0.70 eV, against a bar of 0.35 and 1.42 for predicting no change", "least_change_taken_as_resolved": "0.95 eV"}}}, "known_limit": "Our DFT code often warns that a k-mesh, which is shifted off Γ, lacks the crystal's symmetry. For 107 bulk crystals with that warning, the HSE06 gaps were within 0.1 eV of VASP's. Its effect on the slabs is untested.", "warnings": ["Nothing tests how far the two crystals would react in time, or whether this interface could be grown. Other faces, endings or oxygen contents can give very different values."], "caution": "Some of these results are doubtful; see the notes after them.", "substrate": {"formula": "TiNiSn", "space_group": "F-43m", "lattice_lengths_A": [5.893, 5.893, 5.893], "face": "(100)", "cells_in_the_ending": 2, "outer_planes_before_relaxing": "Ni, Ti₂Sn₂ at 1.5 Å, Ni₂ at 2.9 Å", "on_the_relaxed_bare_face": "each element's outermost atom lies at a depth of 0.0 Å for Ni, 1.1 Å for Sn and 1.3 Å for Ti", "hse06_gap_eV": 0.6, "r2scan_rvv10_gap_without_spin_orbit_coupling_eV": 0.54, "spin_orbit_coupling_included": true, "bare_ionisation_energy_eV": 4.63, "bare_electron_affinity_eV": 4.03}, "film": {"formula": "LaN", "space_group": "Fm-3m", "lattice_lengths_A": [5.29, 5.29, 5.29], "face": "(100)", "cells_in_the_ending": 1, "outer_planes_before_relaxing": "LaN, LaN at 2.6 Å", "on_the_relaxed_bare_face": "each element's outermost atom lies at a depth of 0.0 Å for La and 0.2 Å for N", "note": "The lattice lengths are the unstrained crystal's, and the bare levels the strained film's.", "hse06_gap_eV": 0.64, "r2scan_rvv10_gap_without_spin_orbit_coupling_eV": 0.13, "spin_orbit_coupling_included": true, "bare_ionisation_energy_eV": 3.43, "bare_electron_affinity_eV": 2.79}, "fit": "5 cells of LaN(100) on 4 of TiNiSn(100), with [031] along [01-1], in 69.5 Å² and 186 atoms; the film is strained by −0.4% and −0.4% in the plane and +0.5% along its normal", "values": {"valence_offset_eV": -0.26, "conduction_offset_eV": -0.22, "work_of_separation_J_per_m2": 1.51, "shortest_distance_across_A": 1.86, "interface_dipole_eV": -1.46, "alignment": "staggered (type II), with the lower conduction edge in LaN and the higher valence edge in TiNiSn"}, "standard_errors": {}, "definitions": {"valence_offset_eV": "The film's valence edge less the substrate's.", "conduction_offset_eV": "The film's conduction edge less the substrate's.", "work_of_separation_J_per_m2": "The energy to part the interface into two relaxed slabs, with the film still strained.", "shortest_distance_across_A": "The shortest distance between an atom of the substrate and one of the film.", "interface_dipole_eV": "How far joining raises the film's levels against the substrate's, from where a common vacuum level puts them."}, "search": ["the learned potential PET-MAD, with D3's dispersion, relaxed 32 placings, and has a work of separation of 1.60 J/m² for this one", "TiNiSn(100) is made neutral by a partly filled outer plane, and ends, before relaxing and in 2 cells of its face, in Ni, Ti₂Sn₂ at 1.5 Å, Ni₂ at 2.9 Å", "LaN ends, before relaxing and in one cell of its face, in LaN, LaN at 2.6 Å"], "other_endings": [], "bonding": "shortest distance across 1.86 Å (N–Ni, the film's atom first); contacts within 1.17 times their covalent radii and 0.7 Å of both atoms' shortest: N–Ni 2.9 per nm² at 1.86 Å, La–Sn 5.8 per nm² at 3.42–3.74 Å, La–Ti 2.9 per nm² at 3.94–3.95 Å", "structure": {"cell_A": [[0.0, 8.334, 0.0], [-8.334, 0.0, 0.0], [0.0, 0.0, 60.48]], "symbols": "Ni Ti Sn Ti Sn Ni Ni Ti Sn Ti Sn Ni Ni Ti Sn Ti Sn Ni Ni Ti Sn Ti Sn Ni Ni Ti Sn Ti Sn Ni Ni Ti Sn Ti Sn Ni Ni Ti Sn Ti Sn Ni Ni Ti Sn Ti Sn Ni Ni Ti Sn Ti Sn Ni Ni Ti Sn Ti Sn Ni Ni Ti Sn Ti Sn Ni Ni Ti Sn Ti Sn Ni Ni Ti Sn Ti Sn Ni Ni Ti Sn Ti Sn Ni Ni Ti Sn Ti Sn Ni Ni Ti Sn Ti Sn Ni La N La N La N La N La N La N La N La N La N La N La N La N La N La N La N La N La N La N La N La N La N La N La N La N La N La N La N La N La N La N La N La N La N La N La N La N La N La N La N La N La N La N La N La N La N", "substrate_atoms": 96, "positions_from_the_learned_potential_A": [[-8.33, 6.25, 7.18], [-1.96, 6.26, 8.53], [-0.0, 3.99, 8.27], [-2.21, 2.09, 8.53], [-4.17, 4.35, 8.27], [-2.08, 4.17, 9.87], [-6.25, 4.17, 9.87], [-4.17, 4.17, 11.32], [-6.25, 6.25, 11.37], [-8.33, 4.16, 11.32], [-6.25, 2.08, 11.37], [0.0, 6.25, 12.81], [0.0, 2.08, 12.81], [-2.08, 6.25, 14.29], [0.0, 4.17, 14.29], [-2.08, 2.08, 14.29], [0.0, 0.0, 14.29], [-2.08, 4.17, 15.76], [-6.25, 4.17, 15.76], [-4.17, 4.17, 17.23], [-2.08, 2.08, 17.23], [0.0, 4.17, 17.23], [-6.25, 2.08, 17.23], [0.0, 6.25, 18.71], [0.0, 2.08, 18.71], [-2.08, 6.25, 20.18], [0.0, 4.17, 20.18], [-2.08, 2.08, 20.18], [0.0, 0.0, 20.18], [-2.08, 4.17, 21.65], [-6.25, 4.17, 21.65], [-4.17, 4.17, 23.13], [-2.08, 2.08, 23.13], [0.0, 4.17, 23.13], [-6.25, 2.08, 23.13], [0.0, 6.25, 24.6], [0.0, 2.08, 24.6], [-2.08, 6.26, 26.08], [-8.32, 4.17, 26.06], [-2.1, 2.08, 26.07], [-8.33, 0.0, 26.02], [-2.09, 4.17, 27.53], [-6.25, 4.17, 27.62], [-0.0, 8.18, 28.89], [-2.05, 2.08, 29.03], [-0.02, 4.26, 28.92], [-6.36, 2.06, 29.2], [-0.17, 1.37, 30.58], [-4.17, 2.08, 7.18], [-6.12, 2.09, 8.53], [-4.17, 8.15, 8.27], [-6.38, 6.25, 8.53], [-0.0, 0.18, 8.27], [-6.25, 8.33, 9.87], [-2.08, 8.33, 9.87], [-8.33, 0.0, 11.32], [-2.09, 2.08, 11.37], [-4.17, 8.33, 11.32], [-2.08, 6.25, 11.37], [-4.17, 2.08, 12.81], [-4.17, 6.25, 12.81], [-6.25, 2.08, 14.29], [-4.17, 0.0, 14.29], [-6.25, 6.25, 14.29], [-4.17, 4.17, 14.29], [-6.25, 0.0, 15.76], [-2.08, 0.0, 15.76], [0.0, 0.0, 17.23], [-6.25, 6.25, 17.23], [-4.17, 0.0, 17.23], [-2.08, 6.25, 17.23], [-4.17, 2.08, 18.71], [-4.17, 6.25, 18.71], [-6.25, 2.08, 20.18], [-4.17, 0.0, 20.18], [-6.25, 6.25, 20.18], [-4.17, 4.17, 20.18], [-6.25, 0.0, 21.65], [-2.08, 0.0, 21.65], [0.0, 0.0, 23.13], [-6.25, 6.25, 23.13], [-4.17, 0.0, 23.13], [-2.08, 6.25, 23.13], [-4.17, 2.08, 24.6], [-4.17, 6.25, 24.6], [-6.25, 2.08, 26.12], [-4.18, 8.33, 26.02], [-6.26, 6.26, 26.13], [-4.18, 4.17, 26.05], [-6.25, 0.0, 27.54], [-2.09, 0.0, 27.48], [-4.16, 4.07, 28.92], [-6.16, 6.28, 29.2], [-4.17, 0.17, 28.89], [-2.13, 6.26, 29.03], [-4.01, 6.99, 30.59], [-4.59, 5.02, 53.3], [-2.08, 4.18, 53.2], [-2.08, 4.18, 50.76], [-4.59, 5.02, 50.84], [-4.59, 5.02, 48.16], [-2.09, 4.19, 48.16], [-2.09, 4.19, 45.51], [-4.59, 5.02, 45.51], [-4.59, 5.02, 42.85], [-2.09, 4.19, 42.85], [-2.09, 4.19, 40.19], [-4.59, 5.02, 40.19], [-4.59, 5.02, 37.53], [-2.09, 4.19, 37.53], [-2.09, 4.18, 34.97], [-4.58, 5.04, 34.92], [-4.62, 4.9, 32.46], [-2.06, 4.19, 32.58], [-1.25, 6.68, 53.3], [-7.08, 5.85, 53.2], [-7.09, 5.85, 50.76], [-1.25, 6.69, 50.84], [-1.25, 6.69, 48.16], [-7.09, 5.85, 48.16], [-7.09, 5.85, 45.51], [-1.25, 6.69, 45.51], [-1.25, 6.69, 42.85], [-7.09, 5.85, 42.85], [-7.09, 5.85, 40.19], [-1.25, 6.69, 40.19], [-1.25, 6.69, 37.53], [-7.09, 5.85, 37.53], [-7.09, 5.9, 34.98], [-1.27, 6.73, 34.89], [-1.22, 6.61, 32.29], [-7.14, 5.84, 32.6], [-2.92, 1.68, 53.3], [-0.41, 0.85, 53.2], [-0.42, 0.85, 50.76], [-2.92, 1.69, 50.84], [-2.92, 1.69, 48.16], [-0.42, 0.85, 48.16], [-0.42, 0.85, 45.51], [-2.92, 1.69, 45.51], [-2.92, 1.69, 42.85], [-0.42, 0.85, 42.85], [-0.42, 0.85, 40.19], [-2.92, 1.69, 40.19], [-2.92, 1.69, 37.53], [-0.42, 0.85, 37.53], [-0.45, 0.84, 34.9], [-2.9, 1.65, 34.89], [-2.95, 1.75, 32.29], [-0.39, 0.87, 32.35], [-7.92, 3.35, 53.3], [-5.41, 2.51, 53.2], [-5.42, 2.52, 50.76], [-7.92, 3.36, 50.84], [-7.92, 3.35, 48.16], [-5.42, 2.52, 48.16], [-5.42, 2.52, 45.51], [-7.92, 3.35, 45.51], [-7.92, 3.35, 42.85], [-5.42, 2.52, 42.85], [-5.42, 2.52, 40.19], [-7.92, 3.35, 40.19], [-7.92, 3.35, 37.53], [-5.42, 2.52, 37.53], [-5.43, 2.46, 34.97], [-7.92, 3.34, 34.92], [-7.89, 3.46, 32.46], [-5.34, 2.56, 32.59], [-6.25, 0.02, 53.3], [-3.75, 7.51, 53.2], [-3.75, 7.52, 50.76], [-6.25, 0.02, 50.84], [-6.25, 0.02, 48.16], [-3.75, 7.52, 48.16], [-3.75, 7.52, 45.51], [-6.25, 0.02, 45.51], [-6.25, 0.02, 42.85], [-3.75, 7.52, 42.85], [-3.75, 7.52, 40.19], [-6.25, 0.02, 40.19], [-6.25, 0.02, 37.53], [-3.75, 7.52, 37.53], [-3.73, 7.52, 34.9], [-6.25, 0.02, 34.88], [-6.26, 0.0, 32.31], [-3.77, 7.52, 32.35]], "relaxed_positions_A": [[-8.33, 6.25, 7.18], [-1.96, 6.26, 8.53], [-0.0, 3.99, 8.27], [-2.21, 2.09, 8.53], [-4.17, 4.35, 8.27], [-2.08, 4.17, 9.87], [-6.25, 4.17, 9.87], [-4.17, 4.17, 11.32], [-6.25, 6.25, 11.37], [-8.33, 4.16, 11.32], [-6.25, 2.08, 11.37], [0.0, 6.25, 12.81], [0.0, 2.08, 12.81], [-2.08, 6.25, 14.29], [0.0, 4.17, 14.29], [-2.08, 2.08, 14.29], [0.0, 0.0, 14.29], [-2.08, 4.17, 15.76], [-6.25, 4.17, 15.76], [-4.17, 4.17, 17.23], [-2.08, 2.08, 17.23], [0.0, 4.17, 17.23], [-6.25, 2.08, 17.23], [0.0, 6.25, 18.71], [0.0, 2.08, 18.71], [-2.08, 6.25, 20.18], [0.0, 4.17, 20.18], [-2.08, 2.08, 20.18], [0.0, 0.0, 20.18], [-2.08, 4.17, 21.65], [-6.25, 4.17, 21.65], [-4.17, 4.17, 23.13], [-2.08, 2.08, 23.13], [0.0, 4.17, 23.13], [-6.25, 2.08, 23.13], [0.0, 6.25, 24.6], [0.0, 2.08, 24.6], [-2.08, 6.26, 26.07], [-8.33, 4.17, 26.05], [-2.08, 2.07, 26.07], [-8.33, -0.0, 26.04], [-2.08, 4.17, 27.51], [-6.25, 4.17, 27.58], [-0.01, 8.21, 28.93], [-2.07, 2.1, 29.04], [-0.0, 4.21, 28.92], [-6.3, 2.07, 29.2], [-0.16, 1.37, 30.6], [-4.17, 2.08, 7.18], [-6.12, 2.09, 8.53], [-4.17, 8.15, 8.27], [-6.38, 6.25, 8.53], [-0.0, 0.18, 8.27], [-6.25, 8.33, 9.87], [-2.08, 8.33, 9.87], [-8.33, 0.0, 11.32], [-2.09, 2.08, 11.37], [-4.17, 8.33, 11.32], [-2.08, 6.25, 11.37], [-4.17, 2.08, 12.81], [-4.17, 6.25, 12.81], [-6.25, 2.08, 14.29], [-4.17, 0.0, 14.29], [-6.25, 6.25, 14.29], [-4.17, 4.17, 14.29], [-6.25, 0.0, 15.76], [-2.08, 0.0, 15.76], [0.0, 0.0, 17.23], [-6.25, 6.25, 17.23], [-4.17, 0.0, 17.23], [-2.08, 6.25, 17.23], [-4.17, 2.08, 18.71], [-4.17, 6.25, 18.71], [-6.25, 2.08, 20.18], [-4.17, 0.0, 20.18], [-6.25, 6.25, 20.18], [-4.17, 4.17, 20.18], [-6.25, 0.0, 21.65], [-2.08, 0.0, 21.65], [0.0, 0.0, 23.13], [-6.25, 6.25, 23.13], [-4.17, 0.0, 23.13], [-2.08, 6.25, 23.13], [-4.17, 2.08, 24.6], [-4.17, 6.25, 24.6], [-6.25, 2.07, 26.11], [-4.18, 8.34, 26.04], [-6.25, 6.26, 26.11], [-4.18, 4.17, 26.05], [-6.25, 0.0, 27.53], [-2.08, 0.0, 27.48], [-4.17, 4.13, 28.92], [-6.2, 6.27, 29.2], [-4.16, 0.13, 28.93], [-2.1, 6.23, 29.04], [-4.0, 6.98, 30.6], [-4.58, 5.01, 53.43], [-2.08, 4.17, 53.33], [-2.08, 4.18, 50.89], [-4.58, 5.02, 50.98], [-4.58, 5.01, 48.3], [-2.08, 4.18, 48.3], [-2.08, 4.18, 45.64], [-4.58, 5.01, 45.64], [-4.58, 5.01, 42.98], [-2.08, 4.18, 42.98], [-2.08, 4.18, 40.32], [-4.58, 5.01, 40.32], [-4.58, 5.01, 37.67], [-2.08, 4.18, 37.67], [-2.09, 4.18, 35.02], [-4.58, 5.03, 34.92], [-4.63, 4.88, 32.49], [-2.06, 4.19, 32.66], [-1.25, 6.68, 53.43], [-7.08, 5.84, 53.33], [-7.08, 5.85, 50.89], [-1.25, 6.68, 50.98], [-1.25, 6.68, 48.3], [-7.08, 5.85, 48.3], [-7.08, 5.85, 45.64], [-1.25, 6.68, 45.64], [-1.25, 6.68, 42.98], [-7.08, 5.85, 42.98], [-7.08, 5.85, 40.32], [-1.25, 6.68, 40.32], [-1.25, 6.68, 37.67], [-7.08, 5.85, 37.67], [-7.07, 5.91, 35.04], [-1.29, 6.74, 34.95], [-1.22, 6.61, 32.32], [-7.17, 5.81, 32.67], [-2.91, 1.68, 53.43], [-0.41, 0.84, 53.33], [-0.41, 0.84, 50.89], [-2.92, 1.68, 50.98], [-2.92, 1.68, 48.3], [-0.42, 0.85, 48.3], [-0.42, 0.85, 45.64], [-2.92, 1.68, 45.64], [-2.92, 1.68, 42.98], [-0.42, 0.85, 42.98], [-0.42, 0.85, 40.32], [-2.92, 1.68, 40.32], [-2.92, 1.68, 37.67], [-0.42, 0.85, 37.67], [-0.44, 0.84, 34.94], [-2.88, 1.63, 34.95], [-2.95, 1.74, 32.32], [-0.39, 0.8, 32.36], [-7.91, 3.35, 53.43], [-5.41, 2.51, 53.33], [-5.41, 2.51, 50.89], [-7.92, 3.35, 50.98], [-7.92, 3.35, 48.3], [-5.42, 2.51, 48.3], [-5.42, 2.51, 45.64], [-7.92, 3.35, 45.64], [-7.92, 3.35, 42.98], [-5.42, 2.51, 42.98], [-5.42, 2.51, 40.32], [-7.92, 3.35, 40.32], [-7.92, 3.35, 37.67], [-5.42, 2.51, 37.67], [-5.43, 2.45, 35.03], [-7.91, 3.33, 34.92], [-7.88, 3.48, 32.49], [-5.3, 2.57, 32.67], [-6.25, 0.01, 53.43], [-3.74, 7.51, 53.33], [-3.75, 7.51, 50.89], [-6.25, 0.02, 50.98], [-6.25, 0.01, 48.3], [-3.75, 7.51, 48.3], [-3.75, 7.51, 45.64], [-6.25, 0.01, 45.64], [-6.25, 0.01, 42.98], [-3.75, 7.51, 42.98], [-3.75, 7.51, 40.32], [-6.25, 0.01, 40.32], [-6.25, 0.01, 37.67], [-3.75, 7.51, 37.67], [-3.72, 7.52, 34.94], [-6.25, 0.01, 34.92], [-6.25, 0.0, 32.31], [-3.77, 7.56, 32.35]], "largest_force_eV_per_A": 0.053}, "notes_on_the_results": {"warnings": ["Alone, the slab of TiNiSn has states deep in its gap, as a face that isn't fully reconstructed does. Its bare levels, the dipole and the work may therefore be far from a real surface's, and so may the line-up where the crystals hardly bond."]}, "run_times": ["structure search with the learned potential PET-MAD and D3 (186 atoms): 277 s on 16 vCPUs (AMD EPYC).", "r²SCAN+rVV10 potentials and edges of a bulk crystal in our DFT code, 2 runs (2 to 3 atoms): 3 to 7 s each on 16 vCPUs (AMD EPYC).", "HSE06 band edges of a bulk crystal in our DFT code, 2 runs (2 to 3 atoms): 4 to 9 s each on 16 vCPUs (AMD EPYC, Intel Xeon).", "r²SCAN+rVV10 relaxation of a slab in our DFT code, 3 runs (90 to 186 atoms): 96 to 598 s each on 16 vCPUs (AMD EPYC).", "r²SCAN+rVV10 single point of a slab in our DFT code (186 atoms): 364 s on 60 vCPUs (AMD EPYC).", "r²SCAN+rVV10 single point of a slab in our DFT code, 2 runs (90 to 96 atoms): 197 to 235 s each on 16 vCPUs (AMD EPYC, Intel Xeon)."]}